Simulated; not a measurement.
{"material": "R-3m MgCN₂(01-12) on R-3m RbHoSe₂(10-11)", "family": "junctions of semiconductors and insulators", "design": {"substrate": "RbHoSe2", "film": "MgCN2", "fit": 1}, "method": "One abrupt interface between two stoichiometric slabs in vacuum, at 0 K, with the film strained to the substrate. Indices are on the axes of each space group's standard setting. Each crystal was relaxed beforehand in r²SCAN+rVV10 in VASP. The learned potential PET-MAD ranked its faces and endings, and with D3 chose the arrangement, and but for magnetic metals and some other magnets set the film's thinning and inner displacements and each slab's far face, which DFT holds as they are. r²SCAN+rVV10 in our DFT code (PAW, 480 eV, dipole correction) relaxed up to 6 Å on each side of the interface, and the same atoms of each slab alone, for up to three pairs of endings. The values are those of the pair with the highest work of separation less the cost of its two cuts, which is the potential's less what the bare slabs gain in DFT. Band edges are those of the unstrained bulk crystals in HSE06, plus any spin–orbit shift from r²SCAN in VASP, lined up by the atoms' potentials in each slab's middle, and followed to the interface along any field there.", "check_against_measurements": {"summary": "The valence offsets were compared with published measurements on 103 pairs, whatever face was measured, and the conduction offsets on 40, many of them derived from measured gaps. They were 0.91 and 0.93 eV off (root mean square). Half of the valence offsets were within 0.38 eV, but 19 missed by over 1 eV, and the worst by 3.9 eV. Sorted afterwards, those with a face that is said to be made neutral by a partly filled plane, or with a warning of a field, did no better than predicting no change, and those with a gap of over 6 eV were about 1.2 eV off. The work and the dipole are unchecked. About a fifth of the library was added after this comparison: most of its magnets, ordered alloys and semimetals, every crystal of over 24 atoms, and those with Pr, Nd or a noble gas.", "properties": {"valence offset": {"bar": "missed, with a mean error in a change of 0.92 eV, against a bar of 0.35 and 1.76 for predicting no change", "least_change_taken_as_resolved": "0.95 eV"}, "conduction offset": {"bar": "missed, with a mean error in a change of 0.70 eV, against a bar of 0.35 and 1.42 for predicting no change", "least_change_taken_as_resolved": "0.95 eV"}}}, "known_limit": "Where our DFT code holds a lanthanide's 4f shell in the core, it uses pslibrary's PAW files with an added f projector. That projector was set by agreement with VASP, so a repeat in VASP isn't wholly independent. Our DFT code often warns that a k-mesh, which is shifted off Γ, lacks the crystal's symmetry. For 107 bulk crystals with that warning, the HSE06 gaps were within 0.1 eV of VASP's. Its effect on the slabs is untested.", "warnings": ["The 4f electrons of Ho are held in the core, as for a trivalent atom, by pslibrary's PAW files with an added f projector that was set by agreement with VASP.", "Nothing tests how far the two crystals would react in time, or whether this interface could be grown. Other faces, endings or oxygen contents can give very different values."], "caution": "Some of these results are doubtful; see the notes after them.", "substrate": {"formula": "RbHoSe2", "space_group": "R-3m", "lattice_lengths_A": [4.176, 4.176, 23.696], "face": "(10-11)", "cells_in_the_ending": 2, "outer_planes_before_relaxing": "Rb, Se₂ at 0.8 Å, Ho₂ at 1.8 Å, Se₂ at 2.7 Å", "on_the_relaxed_bare_face": "each element's outermost atom lies at a depth of 0.0 Å for Rb, 1.0 Å for Se and 2.2 Å for Ho", "hse06_gap_eV": 2.56, "r2scan_rvv10_gap_without_spin_orbit_coupling_eV": 2.26, "spin_orbit_coupling_included": true, "bare_ionisation_energy_eV": 4.42, "bare_electron_affinity_eV": 1.86}, "film": {"formula": "MgCN2", "space_group": "R-3m", "lattice_lengths_A": [3.243, 3.243, 14.116], "face": "(01-12)", "cells_in_the_ending": 1, "outer_planes_before_relaxing": "N, MgC at 0.5 Å, N at 0.9 Å, N at 2.6 Å", "on_the_relaxed_bare_face": "each element's outermost atom lies at a depth of 0.0 Å for N, 0.3 Å for C and 0.4 Å for Mg", "note": "The lattice lengths are the unstrained crystal's, and the bare levels the strained film's.", "hse06_gap_eV": 5.03, "r2scan_rvv10_gap_without_spin_orbit_coupling_eV": 4.21, "spin_orbit_coupling_included": false, "bare_ionisation_energy_eV": 6.13, "bare_electron_affinity_eV": 1.1}, "fit": "4 cells of MgCN₂(01-12) on 2 of RbHoSe₂(10-11), with [4-3-11] along [01-1-1], in 66.7 Å² and 160 atoms; the film is strained by +1.6% and +0.0% in the plane and −0.3% along its normal", "values": {"valence_offset_eV": -0.54, "conduction_offset_eV": 1.92, "work_of_separation_J_per_m2": 0.3, "shortest_distance_across_A": 2.98, "interface_dipole_eV": 1.16, "alignment": "straddling (type I), with the lower conduction edge in RbHoSe₂ and the higher valence edge in RbHoSe₂"}, "standard_errors": {}, "definitions": {"valence_offset_eV": "The film's valence edge less the substrate's.", "conduction_offset_eV": "The film's conduction edge less the substrate's.", "work_of_separation_J_per_m2": "The energy to part the interface into two relaxed slabs, with the film still strained.", "shortest_distance_across_A": "The shortest distance between an atom of the substrate and one of the film.", "interface_dipole_eV": "How far joining raises the film's levels against the substrate's, from where a common vacuum level puts them."}, "search": ["the learned potential PET-MAD, with D3's dispersion, relaxed 32 placings, and has a work of separation of 0.32 J/m² for this one", "RbHoSe₂(10-11) is made neutral by a partly filled outer plane, and ends, before relaxing and in 2 cells of its face, in Rb, Se₂ at 0.8 Å, Ho₂ at 1.8 Å, Se₂ at 2.7 Å", "MgCN₂ ends, before relaxing and in one cell of its face, in N, MgC at 0.5 Å, N at 0.9 Å, N at 2.6 Å", "the potential has no spin, and was given Y in place of Ho"], "other_endings": [], "bonding": "shortest distance across 2.98 Å (N–Rb, the film's atom first); contacts within 1.17 times their covalent radii and 0.7 Å of both atoms' shortest: N–Rb 3.0 per nm² at 2.98–3.01 Å, C–Rb 3.0 per nm² at 3.01–3.04 Å, Mg–Rb 1.5 per nm² at 3.67 Å", "structure": {"cell_A": [[-2.088, 7.99, 0.0], [-8.352, 0.0, 0.0], [0.0, 0.0, 53.76]], "symbols": "Rb Se Se Ho Ho Se Se Rb Rb Se Se Ho Ho Se Se Rb Rb Se Se Ho Ho Se Se Rb Rb Se Se Ho Ho Se Se Rb Rb Se Se Ho Ho Se Se Rb Rb Se Se Ho Ho Se Se Rb N Mg C N N Mg C N N Mg C N N Mg C N N Mg C N N Mg C N N Mg C N N Mg C N N Mg C N N Mg C N N Mg C N N Mg C N N Mg C N N Mg C N N Mg C N N Mg C N N Mg C N N Mg C N N Mg C N N Mg C N N Mg C N N Mg C N N Mg C N N Mg C N N Mg C N N Mg C N N Mg C N N Mg C N", "substrate_atoms": 48, "positions_from_the_learned_potential_A": [[-6.29, 4.96, 6.85], [-4.2, 7.3, 7.87], [-8.33, 7.37, 7.83], [-8.37, 0.72, 9.02], [-4.16, 0.77, 9.05], [-6.28, 2.66, 9.75], [-2.07, 2.6, 9.81], [-4.12, 5.16, 10.53], [-8.4, 5.18, 10.5], [-2.08, 7.74, 11.6], [-6.27, 7.73, 11.61], [-6.26, 1.57, 12.47], [-2.09, 1.55, 12.47], [-4.18, 3.26, 13.45], [-8.35, 3.26, 13.45], [-2.09, 5.81, 14.28], [-6.26, 5.81, 14.28], [-6.26, 0.37, 15.11], [-2.09, 0.37, 15.11], [-4.18, 2.09, 16.07], [-8.35, 2.09, 16.07], [-2.09, 3.8, 17.03], [-6.26, 3.8, 17.03], [-8.35, 6.35, 17.86], [-4.18, 6.35, 17.86], [-4.18, 0.91, 18.69], [-8.35, 0.91, 18.69], [-2.09, 2.63, 19.64], [-6.26, 2.63, 19.64], [-8.35, 4.35, 20.6], [-4.18, 4.35, 20.6], [-6.26, 6.9, 21.43], [-2.09, 6.9, 21.43], [-2.09, 1.46, 22.26], [-6.26, 1.46, 22.26], [-8.35, 3.17, 23.25], [-4.18, 3.16, 23.25], [-6.26, 4.95, 24.15], [-2.1, 4.97, 24.11], [-4.11, 7.45, 25.26], [-8.39, 7.54, 25.11], [-8.39, 2.07, 25.93], [-4.15, 2.05, 25.85], [-6.31, 3.88, 26.73], [-2.06, 3.97, 26.71], [-4.22, 5.12, 28.02], [-8.33, 5.5, 27.7], [-6.08, 7.91, 28.44], [-4.67, 7.09, 46.91], [-6.77, 7.05, 46.49], [-1.85, 0.01, 46.6], [-1.11, 0.93, 46.24], [-6.64, 7.22, 44.36], [-6.18, 5.12, 44.01], [-3.31, 6.12, 43.96], [-2.59, 7.02, 43.55], [-5.94, 5.39, 41.84], [-2.41, 7.31, 41.38], [-5.27, 6.31, 41.38], [-4.61, 7.23, 40.93], [-2.67, 1.57, 39.23], [-4.35, 7.49, 38.78], [-7.22, 6.49, 38.78], [-3.95, 5.41, 38.32], [-4.09, 7.74, 36.63], [-3.69, 5.67, 36.18], [-1.34, 0.68, 36.18], [-5.89, 5.59, 35.72], [-6.12, 7.94, 34.0], [-5.67, 5.85, 33.55], [-2.79, 6.86, 33.6], [-2.07, 7.77, 33.21], [-5.52, 6.1, 31.31], [-10.29, 7.94, 31.1], [-4.77, 7.01, 30.98], [-4.05, 7.93, 30.64], [-5.19, 1.09, 46.91], [-7.29, 1.06, 46.49], [-4.46, 2.0, 46.6], [-3.72, 2.93, 46.24], [-7.16, 1.22, 44.36], [-8.79, 7.11, 44.01], [-3.83, 0.12, 43.96], [-3.11, 1.03, 43.55], [-8.55, 7.38, 41.84], [-2.93, 1.31, 41.38], [-5.8, 0.32, 41.38], [-5.13, 1.24, 40.93], [-5.28, 3.57, 39.23], [-4.87, 1.49, 38.78], [-7.74, 0.5, 38.78], [-6.56, 7.41, 38.32], [-4.61, 1.75, 36.63], [-6.3, 7.67, 36.18], [-3.95, 2.67, 36.18], [-8.5, 7.59, 35.72], [-6.62, 1.96, 33.99], [-8.26, 7.85, 33.57], [-3.31, 0.86, 33.61], [-2.58, 1.76, 33.22], [-6.02, 0.08, 31.27], [-2.42, 1.98, 31.14], [-5.27, 1.0, 30.94], [-4.52, 1.89, 30.57], [-7.8, 3.09, 46.91], [-1.55, 3.05, 46.49], [-7.07, 4.0, 46.6], [-6.33, 4.93, 46.24], [-1.42, 3.22, 44.36], [-0.96, 1.12, 44.01], [-6.44, 2.12, 43.96], [-5.72, 3.02, 43.55], [-0.72, 1.39, 41.84], [-5.54, 3.31, 41.38], [-8.41, 2.31, 41.38], [-7.74, 3.24, 40.93], [-7.89, 5.57, 39.23], [-7.48, 3.49, 38.78], [-2.0, 2.49, 38.78], [-7.08, 1.42, 38.32], [-7.22, 3.75, 36.63], [-6.82, 1.67, 36.18], [-6.56, 4.67, 36.18], [-0.67, 1.6, 35.72], [-9.24, 3.96, 34.01], [-8.77, 1.87, 33.58], [-5.91, 2.86, 33.57], [-5.2, 3.76, 33.14], [-8.62, 2.06, 31.32], [-5.0, 3.99, 30.95], [-7.86, 2.96, 30.95], [-7.11, 3.85, 30.61], [-2.06, 5.09, 46.91], [-4.16, 5.05, 46.49], [-9.68, 6.0, 46.6], [-8.94, 6.92, 46.24], [-4.03, 5.22, 44.36], [-3.57, 3.12, 44.01], [-9.05, 4.12, 43.96], [-8.33, 5.02, 43.55], [-3.33, 3.39, 41.84], [-8.15, 5.31, 41.38], [-2.66, 4.31, 41.38], [-2.0, 5.23, 40.93], [-2.14, 7.56, 39.23], [-1.74, 5.49, 38.78], [-4.61, 4.49, 38.78], [-1.34, 3.42, 38.32], [-9.83, 5.75, 36.63], [-1.08, 3.67, 36.18], [-9.17, 6.67, 36.18], [-3.28, 3.6, 35.72], [-3.51, 5.96, 33.99], [-3.06, 3.86, 33.57], [-8.53, 4.86, 33.59], [-7.81, 5.75, 33.17], [-2.89, 4.04, 31.36], [-7.72, 5.88, 31.03], [-2.17, 4.99, 31.04], [-9.81, 5.92, 30.77]], "relaxed_positions_A": [[-6.29, 4.96, 6.85], [-4.2, 7.3, 7.87], [-8.33, 7.37, 7.83], [-8.37, 0.72, 9.02], [-4.16, 0.77, 9.05], [-6.28, 2.66, 9.75], [-2.07, 2.6, 9.81], [-4.12, 5.16, 10.53], [-8.4, 5.18, 10.5], [-2.08, 7.74, 11.6], [-6.27, 7.73, 11.61], [-6.26, 1.57, 12.47], [-2.09, 1.55, 12.47], [-4.18, 3.26, 13.45], [-8.35, 3.26, 13.45], [-2.09, 5.81, 14.28], [-6.26, 5.81, 14.28], [-6.26, 0.37, 15.11], [-2.09, 0.37, 15.11], [-4.18, 2.09, 16.07], [-8.35, 2.09, 16.07], [-2.09, 3.8, 17.03], [-6.26, 3.8, 17.03], [-8.35, 6.35, 17.86], [-4.18, 6.35, 17.86], [-4.18, 0.91, 18.69], [-8.35, 0.91, 18.69], [-2.09, 2.63, 19.64], [-6.26, 2.63, 19.64], [-8.35, 4.35, 20.6], [-4.18, 4.35, 20.6], [-6.26, 6.9, 21.43], [-2.09, 6.9, 21.43], [-2.09, 1.46, 22.26], [-6.26, 1.46, 22.26], [-8.35, 3.16, 23.21], [-4.18, 3.15, 23.21], [-6.25, 4.93, 24.12], [-2.1, 4.94, 24.1], [-4.11, 7.45, 25.22], [-8.4, 7.52, 25.09], [-8.39, 2.07, 25.9], [-4.15, 2.04, 25.81], [-6.3, 3.86, 26.65], [-2.06, 3.94, 26.64], [-4.21, 5.04, 28.02], [-8.32, 5.43, 27.69], [-6.09, 7.86, 28.39], [-4.66, 7.1, 46.89], [-6.76, 7.06, 46.47], [-1.84, 0.02, 46.58], [-1.1, 0.95, 46.22], [-6.63, 7.23, 44.34], [-6.17, 5.13, 43.98], [-3.3, 6.13, 43.93], [-2.58, 7.04, 43.53], [-5.93, 5.4, 41.81], [-2.4, 7.32, 41.36], [-5.27, 6.33, 41.36], [-4.6, 7.25, 40.9], [-2.66, 1.59, 39.21], [-4.35, 7.5, 38.76], [-7.21, 6.51, 38.76], [-3.94, 5.43, 38.3], [-4.08, 7.76, 36.61], [-3.68, 5.69, 36.15], [-1.33, 0.69, 36.15], [-5.89, 5.61, 35.7], [-6.13, 7.94, 33.97], [-5.67, 5.84, 33.52], [-2.79, 6.87, 33.58], [-2.06, 7.77, 33.2], [-5.54, 6.09, 31.28], [-10.3, 7.93, 31.08], [-4.77, 7.0, 30.96], [-4.05, 7.92, 30.61], [-5.18, 1.11, 46.89], [-7.28, 1.07, 46.47], [-4.45, 2.02, 46.58], [-3.71, 2.95, 46.22], [-7.15, 1.24, 44.34], [-8.78, 7.13, 43.98], [-3.82, 0.14, 43.93], [-3.11, 1.04, 43.53], [-8.54, 7.4, 41.81], [-2.92, 1.33, 41.36], [-5.79, 0.33, 41.36], [-5.12, 1.26, 40.9], [-5.27, 3.59, 39.21], [-4.87, 1.51, 38.76], [-7.74, 0.51, 38.76], [-6.55, 7.43, 38.3], [-4.61, 1.77, 36.61], [-6.29, 7.68, 36.15], [-3.94, 2.69, 36.15], [-8.5, 7.61, 35.7], [-6.62, 1.97, 33.96], [-8.27, 7.86, 33.53], [-3.31, 0.85, 33.59], [-2.58, 1.76, 33.22], [-6.04, 0.07, 31.25], [-2.43, 1.96, 31.13], [-5.28, 0.99, 30.92], [-4.52, 1.87, 30.56], [-7.79, 3.11, 46.89], [-1.54, 3.07, 46.47], [-7.06, 4.02, 46.58], [-6.32, 4.94, 46.22], [-1.41, 3.24, 44.34], [-0.95, 1.14, 43.98], [-6.43, 2.14, 43.93], [-5.72, 3.04, 43.53], [-0.71, 1.41, 41.81], [-5.53, 3.33, 41.36], [-8.4, 2.33, 41.36], [-7.73, 3.25, 40.9], [-7.88, 5.58, 39.21], [-7.48, 3.51, 38.76], [-1.99, 2.51, 38.76], [-7.07, 1.44, 38.3], [-7.22, 3.76, 36.61], [-6.81, 1.69, 36.15], [-6.55, 4.69, 36.15], [-0.67, 1.62, 35.7], [-9.25, 3.97, 33.98], [-8.77, 1.88, 33.55], [-5.91, 2.87, 33.53], [-5.19, 3.76, 33.11], [-8.64, 2.05, 31.29], [-5.0, 3.98, 30.88], [-7.87, 2.95, 30.94], [-7.11, 3.84, 30.62], [-2.05, 5.11, 46.89], [-4.15, 5.07, 46.47], [-9.67, 6.02, 46.58], [-8.93, 6.94, 46.22], [-4.02, 5.24, 44.34], [-3.56, 3.14, 43.98], [-9.04, 4.14, 43.93], [-8.33, 5.04, 43.53], [-3.32, 3.41, 41.81], [-8.14, 5.33, 41.36], [-2.66, 4.33, 41.36], [-1.99, 5.25, 40.9], [-2.14, 7.58, 39.21], [-1.74, 5.51, 38.76], [-4.6, 4.51, 38.76], [-1.33, 3.43, 38.3], [-9.83, 5.76, 36.61], [-1.07, 3.69, 36.15], [-9.16, 6.68, 36.15], [-3.28, 3.61, 35.7], [-3.52, 5.96, 33.97], [-3.06, 3.86, 33.54], [-8.53, 4.86, 33.57], [-7.81, 5.76, 33.15], [-2.89, 4.01, 31.33], [-7.72, 5.86, 31.0], [-2.17, 4.97, 31.02], [-9.82, 5.91, 30.75]], "largest_force_eV_per_A": 0.061}, "notes_on_the_results": {"warnings": ["RbHoSe₂'s bare levels, and so the dipole, are those of its partly filled plane, and may be far from a real surface's. So may the line-up, where the crystals hardly bond."]}, "run_times": ["structure search with the learned potential PET-MAD and D3 (160 atoms): 545 s on 16 vCPUs (Intel Xeon).", "r²SCAN+rVV10 potentials and edges of a bulk crystal in our DFT code, 2 runs (4 atoms): 4 to 6 s each on 16 vCPUs (AMD EPYC).", "HSE06 band edges of a bulk crystal in our DFT code (4 atoms): 20 s on 16 vCPUs (AMD EPYC).", "HSE06 band edges of a bulk crystal in our DFT code (4 atoms): 6 s on 16 vCPUs (AMD EPYC).", "r²SCAN+rVV10 relaxation of a slab in our DFT code, 3 runs (48 to 160 atoms): 33 to 349 s each on 16 vCPUs (AMD EPYC, Intel Xeon).", "r²SCAN+rVV10 single point of a slab in our DFT code, 3 runs (48 to 160 atoms): 62 to 243 s each on 16 vCPUs (AMD EPYC)."]}